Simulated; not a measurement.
{"title": "Diffusion of Sb through NiSi, as an interstitial", "series": ["Guests in NiSi, between the sites", "Sb in silicides, between the sites"], "method": "Plane-wave PAW DFT in our DFT code, in a neutral periodic cell of the ideal crystal, of fixed size, at 0 K, with no zero-point energy or spin–orbit coupling. The learned potential PET-MAD-S 1.6 proposed starting structures, and gives none of the values. r²SCAN relaxed them with quicker settings: a 2×2×2 k-mesh, a smearing of 0.2 eV, coarser grids, larger cores for a host's late metals, and plane waves that fade out around 390 eV. r²SCAN's energies are single points at those structures, on a 6×6×6 mesh (interpolated from a coarser one) with that cutoff at 510 eV and a search for lower electronic and magnetic states, and are extrapolated from a smearing of 0.1 eV to none. PBEsol, RPBE and optB86b-vdW gave single points on the coarse mesh, with spin only where r²SCAN has moments and with those structures stretched to each one's own lattice, and take r²SCAN's correction for the mesh.", "search": "Since a low form had been set aside, a wider search let a displaced atom go about 5.5 Å from the guest, in place of 4.7. That one isn't kept. In the one that is, the potential found 51 forms and tried 166 paths between them. Over all the searches, r²SCAN made 85 relaxations, screened the saddles that could matter by single points, and made 58 climbing-image elastic bands, from bent starts. No saddle's vibrations were calculated. The search lets the guest push out a host atom that stays near, but adds no other defect to the ideal crystal. This is diffusion through the perfect lattice, while in a real film grain boundaries are often much faster.", "definitions": "The migration barrier is the highest saddle of the lowest path found on which the guest can travel without end, over the defect's lowest form. The highest saddle over the guest's own element is the solution energy plus the barrier. The guest comes from rhombohedral Sb. A relaxation volume is by how much the defect would swell the crystal at a fixed shape (which the bulk modulus also assumes), and directions are on the conventional cell's three axes.", "known_errors": "Interstitials' barriers in compounds haven't been checked against measurements. In tests, a final mesh 1.6 times as dense moved 9 barriers by 0.01 eV on average (0.4% of their size, and 0.03 eV at most), and 21 vacancies' formation energies by 0.03 eV on average (1.4% of their size, and 0.13 eV at most). Cells of twice the size moved 14 barriers by 0.09 eV on average (3.0% of their size, and 0.39 eV at most), and 12 vacancies' formation energies by 0.07 eV on average (2.3% of their size, and 0.29 eV at most). VASP in our DFT code's place moved 7 barriers by 0.01 eV on average (0.3% of their size, and 0.02 eV at most), and 4 vacancies' formation energies by 0.01 eV on average (0.3% of their size, and 0.02 eV at most). The search can miss a lower path or form. Of 53 routes that a test searched again, twice as hard and with other potentials, 4 ended with a saddle or a resting form over 0.1 eV lower, and 2 with one that much higher, by up to 23% of the barrier. ", "host": {"name": "NiSi", "structure": "MnP type", "space_group": "Pnma (62)", "r²SCAN lattice constants, Å": [5.113, 3.343, 5.57], "r²SCAN bulk modulus, GPa": 182, "supercell": "96 sites, at least 11.14 Å from their images", "formation energy, eV per atom": {"r²SCAN": -0.47, "PBEsol": -0.59, "RPBE": -0.46, "optB86b-vdW": -0.49}, "r²SCAN mean Bader charges, e": {"Ni": -0.53, "Si": 0.53}, "r²SCAN chemical potentials, in eV from the pure elements'": {"Ni-rich": {"Ni": 0.0, "Si": -0.95}, "Si-rich": {"Ni": -0.95, "Si": 0.0}}}, "values": {"migration barrier, eV": {"r²SCAN": 1.94, "PBEsol": 1.77, "RPBE": 1.69, "optB86b-vdW": 1.82}, "solution energy, eV": {"r²SCAN": 4.81, "PBEsol": 4.58, "RPBE": 4.44, "optB86b-vdW": 4.57}, "highest saddle over the guest's own element, eV": {"r²SCAN": 6.75, "PBEsol": 6.35, "RPBE": 6.14, "optB86b-vdW": 6.38}, "directions": "That barrier is for travel along [0 1 0] or any equivalent.", "migration barrier in all three dimensions, eV": {"r²SCAN": 2.42, "PBEsol": 2.42, "RPBE": 2.13, "optB86b-vdW": 2.29}, "agreement": "r²SCAN, PBEsol, RPBE and optB86b-vdW put the migration barrier from 1.69 to 1.94 eV, a spread of 13% of r²SCAN's value."}, "rates": {"about": "Each is log₁₀ of a rate in s⁻¹, as ν exp(−E/kT) with that functional's energy. ν is 3 THz, the frequency in a sine-shaped well of the limiting hop's r²SCAN height, length and mass. That leaves out the entropy and the number of equivalent hops, which can add two or more decades, and an error of 0.1 eV is 0.75 decades at 400 °C.", "one interstitial's passages over the highest saddle": {"100 °C": {"r²SCAN": -13.7, "PBEsol": -11.4, "RPBE": -10.4, "optB86b-vdW": -12.0}, "400 °C": {"r²SCAN": -2.0, "PBEsol": -0.7, "RPBE": -0.2, "optB86b-vdW": -1.1}, "800 °C": {"r²SCAN": 3.4, "PBEsol": 4.2, "RPBE": 4.5, "optB86b-vdW": 4.0}}}, "the lowest form, in r²SCAN": {"form": "The guest is on a site of Si, 0.08 Å from its centre. An atom of Si (4.2 Å from the guest) stands on a site of Ni. An atom of Ni (4.0 Å from the guest) lies off the sites, 2.13 Å from an atom of Si.", "guest's nearest atoms' distances, Å": {"Ni": [2.41, 2.43, 2.43, 2.49, 2.51, 2.51], "Si": [2.79, 2.79, 3.1]}, "guest's Bader charge, e": 0.38, "guest's Bader volume, Å³": 17.0, "guest's moment, μB": 0.0, "relaxation volume, Å³": 29.8, "atoms around the guest (x y z from it, Å)": "Ni -1.74 -0.02 -1.67; Ni 1.08 -1.81 1.22; Ni 1.11 1.80 1.21; Ni -1.63 1.81 0.51; Ni -1.65 -1.84 0.47; Ni 0.95 -0.01 -2.33; Si 1.93 -1.72 -1.05; Si 1.95 1.70 -1.07; Si -2.77 -0.11 1.38; Si 2.62 -0.02 1.82; Si -0.69 -1.88 2.58; Si -0.39 1.80 2.80; Si 0.05 3.37 -0.09; Si -0.70 1.67 -2.85; Si 0.05 -3.39 -0.12; Si -0.70 -1.68 -2.90; Ni 0.92 -0.02 3.34"}, "the highest saddle, in r²SCAN": {"on a hop in which": "an atom of Ni moves 1.8 Å, the guest moves 1.77 Å and an atom of Si moves 1.66 Å", "guest's nearest atoms' distances, Å": {"Ni": [2.36, 2.44, 2.57, 2.78, 2.8, 2.97], "Si": [2.57, 2.61, 2.87, 2.88, 2.96]}, "guest's Bader charge, e": 0.35, "guest's Bader volume, Å³": 17.2, "guest's moment, μB": 0.0, "relaxation volume, Å³": 30.1, "atoms around the guest (x y z from it, Å)": "Ni 1.98 -1.27 -0.26; Ni -1.30 -1.15 -1.72; Si 0.34 2.18 1.31; Ni -0.70 2.31 -0.87; Si -1.80 -1.15 1.50; Ni 1.89 0.59 1.95; Ni -0.68 0.58 2.66; Si 0.91 -1.18 -2.45; Si 0.26 -2.84 0.40; Si -2.42 0.76 -1.54; Ni 1.90 2.27 -0.27; Si 2.80 0.51 -1.48; Ni -0.63 0.71 -3.06; Si -1.94 2.26 1.49; Si 0.99 2.26 -2.44; Ni -3.31 -1.11 -0.22"}, "path": {"about": "Energies here are r²SCAN's with the quicker settings, over form A, which is the lowest with the final ones. These hops can be repeated without end, and each round advances the guest by 3.34 Å along [0 1 0] on average.", "forms": {"A": {"energy, eV": 0.0, "form": "The guest is on a site of Si, 0.08 Å from its centre. An atom of Si (4.2 Å from the guest) stands on a site of Ni. An atom of Ni (4.0 Å from the guest) lies off the sites, 2.13 Å from an atom of Si."}, "B": {"energy, eV": 0.53, "form": "The guest is on a site of Si, 0.05 Å from its centre. An atom of Si (3.2 Å from the guest) lies off the sites, 2.26 Å from an atom of Ni."}, "C": {"energy, eV": 0.45, "form": "The guest is on a site of Si, 0.09 Å from its centre. An atom of Si (4.2 Å from the guest) lies off the sites, 2.22 Å from an atom of Ni."}, "D": {"energy, eV": 0.44, "form": "The guest is on a site of Si, 0.12 Å from its centre. An atom of Si (4.6 Å from the guest) lies off the sites, 2.26 Å from an atom of Ni."}, "E": {"energy, eV": 0.42, "form": "The guest is on a site of Si, 0.11 Å from its centre. Empty or shared site: Si (3.2 Å from the guest). An atom of Si (3.7 Å from the guest) lies off the sites, 2.25 Å from an atom of Ni. An atom of Si (3.9 Å from the guest) lies off the sites, 2.17 Å from an atom of Ni."}, "F": {"energy, eV": 1.29, "form": "The guest is on a site of Si, 0.41 Å from its centre. An atom of Si (2.5 Å from the guest) lies off the sites, 2.25 Å from an atom of Ni."}, "G": {"energy, eV": 0.72, "form": "The guest is on a site of Ni, 0.41 Å from its centre. An atom of Ni (2.4 Å from the guest) lies off the sites, 2.17 Å from an atom of Si."}}, "hops": [{"from": "B", "to": "C", "in which": "an atom of Si moves 1.82 Å and an atom of Si moves 1.71 Å", "top, eV": 0.95}, {"from": "C", "to": "D", "in which": "an atom of Si moves 1.79 Å and an atom of Si moves 1.71 Å", "top, eV": 0.84}, {"from": "D", "to": "E", "in which": "an atom of Si moves 1.79 Å and an atom of Si moves 1.7 Å", "top, eV": 1.53}, {"from": "E", "to": "F", "in which": "an atom of Si moves 1.77 Å and an atom of Si moves 1.75 Å", "top, eV": 1.3}, {"from": "F", "to": "G", "in which": "an atom of Ni moves 1.8 Å, the guest moves 1.77 Å and an atom of Si moves 1.66 Å", "top, eV": 1.93}, {"from": "G", "to": "F", "in which": "an atom of Ni moves 1.8 Å, the guest moves 1.77 Å and an atom of Si moves 1.66 Å", "top, eV": 1.93}, {"from": "F", "to": "E", "in which": "an atom of Si moves 1.77 Å and an atom of Si moves 1.75 Å", "top, eV": 1.3}, {"from": "E", "to": "D", "in which": "an atom of Si moves 1.79 Å and an atom of Si moves 1.7 Å", "top, eV": 1.53}, {"from": "D", "to": "C", "in which": "an atom of Si moves 1.79 Å and an atom of Si moves 1.71 Å", "top, eV": 0.84}, {"from": "C", "to": "B", "in which": "an atom of Si moves 1.82 Å and an atom of Si moves 1.71 Å", "top, eV": 0.95}]}, "run_times": ["r²SCAN relaxation of the perfect supercell, in our DFT code (96 atoms): 26 s on 16 vCPUs (AMD EPYC).", "r²SCAN single points at the full cutoff, on the fine mesh with a search for lower electronic states, and on the coarse mesh, in our DFT code (96 atoms): 934 s on 16 vCPUs (AMD EPYC).", "single points in PBEsol, RPBE, optB86b-vdW, in our DFT code (96 atoms): 66 s on 8 vCPUs (AMD EPYC).", "relaxations of a reference crystal or molecule in each functional, in our DFT code, 8 runs (1 to 8 atoms): 6 to 66 s each on 8 vCPUs (AMD EPYC).", "a search for forms and paths with the learned potential PET-MAD-S 1.6, which only proposes structures, 2 runs (97 atoms): 2,349 to 3,873 s each on 8 vCPUs (AMD EPYC).", "a stretch of the search for the lowest path, which is many r²SCAN relaxations and elastic bands, in our DFT code, 2 runs (97 atoms): 344 to 494 s each on one H100.", "r²SCAN single points at the full cutoff, on the fine mesh with a search for lower electronic states, and on the coarse mesh, in our DFT code, 5 runs (97 atoms): 38 to 41 s each on one H100.", "single points in PBEsol, RPBE, optB86b-vdW, in our DFT code (97 atoms): 29 s on one H100."]}